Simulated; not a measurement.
{"formula": "Ba4Sb2SiS11", "space_group": "Cmc2_1", "property": "effective masses", "method": {"name": "r²SCAN+rVV10 without spin–orbit coupling or phonons, as the bare bands' conductivity masses, averaged over each edge's carriers at 300 K", "program": "The DFT code and BoltzTraP2 26.3.1", "known_error": "In our tests against HSE06 with spin–orbit coupling, r²SCAN's mean masses were 8% off for the electrons of 12 semiconductors and 13% off for the holes of nine, which were mostly too light."}, "notes": ["A carrier's mass is the harmonic mean over directions.", "The distance to the next band is the least at one k-point, among the states within 0.1 eV of the edge.", "Spin–orbit coupling on its heavy atoms can change the masses markedly.", "Coordinates of k are in the reciprocal axes of the conventional cell.", "The remaining notes are on the crystal's structure and ground state.", "The gap in r²SCAN+rVV10 is typically 20 to 30% too narrow, by our tests."], "values": {"electron_mass_mₑ": 1.3, "electron_masses_by_direction_mₑ": {"along a": 0.94, "along c": 1.3, "along b": 1.9}, "electron_density_of_states_mass_mₑ": 2.2, "effective_density_of_conduction_states_at_300_K_per_cm3": 8.4e+19, "conduction_bottom_at": "near k = (0, 1, 0.15)", "distance_to_the_next_conduction_band_eV": 0.0, "hole_mass_mₑ": 1.9, "hole_masses_by_direction_mₑ": {"along a": 1.2, "along c": 1.7, "along b": 6.1}, "hole_density_of_states_mass_mₑ": 1.7, "effective_density_of_valence_states_at_300_K_per_cm3": 5.5e+19, "valence_top_at": "Γ", "distance_to_the_next_valence_band_eV": 0.1}, "structure": {"cell": {"a": 9.096, "b": 24.619, "c": 8.381}, "sites": [["Ba", "8b", 0.2462, 0.0391, 0], ["Ba", "8b", 0.2479, 0.2906, 0.2609], ["Sb", "4a", 0, 0.1481, 0.3294], ["Sb", "4a", 0, 0.3565, 0.8244], ["Si", "4a", 0, 0.4207, 0.1677], ["S", "4a", 0, 0.024, 0.2773], ["S", "4a", 0, 0.0522, 0.6583], ["S", "4a", 0, 0.112, 0.8347], ["S", "4a", 0, 0.2325, 0.4834], ["S", "4a", 0, 0.271, 0.9639], ["S", "4a", 0, 0.3761, 0.3814], ["S", "4a", 0, 0.4966, 0.7394], ["S", "8b", 0.1853, 0.4014, 0.0228], ["S", "8b", 0.213, 0.1641, 0.155]], "relaxed_in": "r²SCAN+rVV10", "starting_structure": "a guess, made by putting other elements into another crystal's structure, and relaxing or resizing it with learned potentials"}, "ground_state": {"method": "r²SCAN+rVV10", "program": "dft", "energy_above_hull_meV_per_atom": 0, "magnetic_order": "none"}, "notes_on_the_results": {"notes": ["The conduction band comes within 0.02 eV of its bottom at Γ too."]}, "run_times": {"this_property": ["r²SCAN+rVV10 single point with band energies, 7 runs (36 atoms, 15 k-points): from 12 s (bands at 1 k-point) to 4.5 min (bands at 320 k-points) on 16 vCPUs (AMD EPYC), summing to 15 min.", "BoltzTraP2, band interpolation and Boltzmann transport (36 atoms, 9 bands, 496 irreducible k-points): 11 s on 4 vCPUs (AMD EPYC).", "Together these used 4.0 vCPU-hours."]}}